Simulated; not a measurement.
{"what": "One Ar atom of 50 eV hits bare TiN(100), along the normal, as an ion from a plasma would", "aimed_at": "a point 0.1 Å from the highest atom, which is N", "series": "Other records change one of the energy, the projectile, the angle, the aim and the surface.", "method": "Born–Oppenheimer dynamics on r²SCAN forces from plane-wave PAW DFT in VASP, at a cutoff of 400 eV, with the PAW files Ti_sv_GW, N_GW_new and Ar_GW, the Γ point, Gaussian smearing of 0.2 eV and no dipole correction. Our script moved the atoms by velocity Verlet, with a varying time step. The slab was relaxed in r²SCAN, to forces of 0.03 eV/Å, and starts at rest, with no thermal or zero-point motion. The Ar arrives as a neutral atom with 50 eV far from the surface, and stands for an ion that has been neutralised on its way in. The atoms at the slab's back are on weak springs, with friction and a mass of at least 16 daltons, so that they take up the shock as a deep solid would. Atoms over 5.3 Å to the side of the first contact have a weaker friction, which takes up what would have spread sideways, unless the projectile has touched them or they're off their sites. Spin-polarised states are tried as atoms come loose, but only for H and for those with two or more unpaired electrons when free, and not always for fast ones, which can be taken out from 1 Å beyond a bond's length. If a trial's state is lower, and the atom or group that gains the moment is loose, that gets the difference back as motion, having been pulled back by too high a state. Otherwise the difference is lost. Whatever comes clear of the slab is taken out of the cell, and its energy is corrected for the rest of its way by calculating it and the slab apart. The run ends 60 fs after the last atom had 1 eV or was on its way out, or at a limit of time or steps. It goes on for up to 510 fs after the hardest collision while a halogen, or a projectile heavier than He, is driven in and most of the energy is potential, since it may then rebound. If a bond has changed, an atom other than H is over 2 Å from its place, or the slab has gained or lost an atom, it's then relaxed with its back held, which is a sudden quench.", "surface": "The slab was cut from the bulk crystal, with 4 atomic layers. The lowest 2 are held at the bulk's places. For this impact it was repeated sideways, to 2.5 times the area and thickened by 2.1 Å of its crystal. The cell is Ti₁₀₀N₁₀₀, over 178 Å², and 8.5 Å thick. Here only 40 atoms count as its back, and the rest are free.", "known_errors": "This is one trajectory, and no yield or mean. The first collision changes smoothly with the aim and the energy, but what leaves and what damage stays can change wholly with a shift of a few tenths of an Å, as a real surface's vibrations would bring. The surface is undamaged, where one under a plasma is soon disordered. The electrons stay in their ground state, so an ion's neutralisation energy and any heating of the electrons are left out. Along the part of its path that lies no more than 1 Å outside the slab, Lindhard and Scharff's formula puts the projectile's loss to them at 1.0 eV (2% of its energy), which is only a rough guide for so slow an atom. The usual cells' sizes and frictions were tested with the learned potential NEP89 and a ZBL repulsion, on 780 impacts of Ar at 25 to 75 eV on 13 surfaces, against cells of about 800 to 1,500 atoms, which for the amorphous ones were wider but no deeper. The projectile's fate was the same in 97%, and the energy that it kept differed by a mean 0.4% of the impact's. Where either cell lost an atom off its top, both lost as many in about 70%. The counts of broken bonds differed by 28% of their mean. This sort of impact hasn't been checked against measurements.", "depths": "Depths count down from the host's top, which is the highest atom of its own elements in the slab at rest, outside any loose molecule, and are negative above that. Bonds are judged by distance.", "first_atoms_near_the_line_of_flight_in_r²SCAN": [{"atom": "N", "depth_Å": 0.0, "off_the_line_by_Å": 0.1, "bonded_to": "5 Ti", "its_shortest_bond_Å": 2.12, "Bader_charge_e": -1.77}, {"atom": "Ti", "depth_Å": 2.18, "off_the_line_by_Å": 0.1, "bonded_to": "6 N", "its_shortest_bond_Å": 2.11, "Bader_charge_e": 1.76}, {"atom": "N", "depth_Å": 4.28, "off_the_line_by_Å": 0.1, "bonded_to": "6 Ti", "its_shortest_bond_Å": 2.1, "Bader_charge_e": -1.83}, {"atom": "Ti", "depth_Å": 6.38, "off_the_line_by_Å": 0.1, "bonded_to": "6 N", "its_shortest_bond_Å": 2.07, "Bader_charge_e": 1.81}], "outcome_in_r²SCAN": "The Ar is reflected, and keeps 6.21 eV (12.4% of its energy). Nothing else leaves within 531 fs. No bond is left broken or new.", "the_trajectory_in_r²SCAN": {"fs": 531, "steps": 251, "the_projectile's_greatest_depth_Å": 0.08, "its_closest_approaches_Å": {"N": 1.28, "Ti": 2.06}, "what_came_clear": [{"what": "Ar", "through": "the top", "clear_after_fs": 201, "kinetic_energy_far_away_eV": 6.21, "degrees_from_the_normal": 14, "turned_by_degrees": 166, "cost_of_the_rest_of_its_way_when_taken_out_eV": 0.02}], "greatest_kinetic_energy_of_one_of_the_slab's_atoms_eV": {"Ti": {"in_the_trajectory": 16.21, "from_a_head-on_collision_of_two_free_atoms": 49.59}, "N": {"in_the_trajectory": 10.73, "from_a_head-on_collision_of_two_free_atoms": 38.44}}, "where_the_energy_is_at_the_end_eV": {"the_motion_of_all_that_left": 6.21, "the_motion_of_all_that_stayed": 8.94, "potential_energy": 9.19, "taken_up_by_friction": 24.8, "lost_by_the_total's_error": 0.87}, "some_steps": {"columns": ["fs", "the projectile's depth, Å", "its kinetic energy, eV", "its nearest atom, Å", "the slab's kinetic energy, eV", "the potential energy, eV"], "rows": [[0.8, -3.57, 50.02, "N 3.57", 0.0, -0.03], [5.0, -2.92, 49.86, "N 2.92", 0.0, 0.1], [9.2, -2.27, 48.67, "N 2.28", 0.02, 1.26], [13.5, -1.62, 42.12, "N 1.70", 0.59, 7.23], [18.4, -0.99, 28.53, "N 1.31", 4.6, 16.81], [20.7, -0.74, 20.45, "N 1.28", 9.21, 20.25], [26.3, -0.3, 7.29, "N 1.46", 9.44, 33.34], [48.5, 0.08, 0.51, "Ti 2.12", 17.19, 32.25], [112.3, -0.87, 2.57, "Ti 2.50", 18.26, 23.74], [143.1, -2.17, 5.29, "Ti 2.78", 15.84, 21.0], [167.1, -3.4, 6.2, "N 3.17", 17.73, 16.43], [191.2, -4.69, 6.24, "N 3.80", 13.43, 19.51], [232.3, null, null, null, 12.17, 18.47], [522.6, null, null, null, 8.65, 9.75]]}}, "the_hardest_collision": {"about": "The step with the greatest force on the projectile, before anything had left. Its potential energy counts from the slab at rest and the projectile far away, and is a single point in each method on r²SCAN's structures. ", "fs": 20.7, "depth_Å": -0.74, "nearest_atom": "N", "distance_Å": 1.28, "r²SCAN_force_eV_per_Å": 34.7, "the_projectile's_kinetic_energy_eV": 20.45, "potential_energy_eV": {"r²SCAN": 20.25, "r²SCAN+rVV10": 20.03, "PBEsol": 18.99, "RPBE": 20.79}, "the_methods'_spread": "1.80 eV, which is 4% of the impact's energy"}, "starting_structure": {"about": "36 atoms at and beneath the first contact, relaxed in r²SCAN. All places are in Cartesian Å, with x and y from the aim, and z from the host's top. The line of flight crosses x = y = 0 at z = -0.02.", "cell": [[12.673, 4.224, 0.0], [-4.224, 12.673, 0.0], [0.0, 0.0, 22.5]], "atoms": ["N -0.09 -0.03 0.00", "N 2.02 2.08 0.00", "N 2.02 -2.15 0.00", "N -2.20 2.08 0.00", "N -2.20 -2.15 0.00", "N 4.13 -0.03 0.00", "N -0.09 4.19 0.00", "N -0.09 -4.26 0.00", "N -4.32 -0.03 0.00", "Ti 2.02 -0.03 -0.18", "Ti -0.09 2.08 -0.18", "Ti -0.09 -2.15 -0.18", "Ti -2.20 -0.03 -0.18", "Ti 4.13 2.08 -0.18", "Ti 2.02 4.19 -0.18", "Ti 4.13 -2.15 -0.18", "Ti 2.02 -4.26 -0.18", "Ti -2.20 4.19 -0.18", "N 2.02 -0.03 -2.16", "N -0.09 2.08 -2.16", "N -0.09 -2.15 -2.16", "N -2.20 -0.03 -2.16", "Ti -0.09 -0.03 -2.18", "Ti 2.02 2.08 -2.18", "Ti 2.02 -2.15 -2.18", "Ti -2.20 2.08 -2.18", "Ti -2.20 -2.15 -2.18", "Ti 4.13 -0.03 -2.18", "Ti -0.09 4.19 -2.18", "Ti -0.09 -4.26 -2.18", "Ti -4.32 -0.03 -2.18", "Ti 2.02 -0.03 -4.26", "Ti -0.09 2.08 -4.26", "Ti -0.09 -2.15 -4.26", "Ti -2.20 -0.03 -4.26", "N -0.09 -0.03 -4.28"]}, "run_times": ["r²SCAN relaxation in VASP, 2 runs (200 atoms): 3,911 to 8,617 s each on 32 vCPUs (AMD EPYC).", "single points of a free atom or molecule in VASP, in several spin states (r²SCAN) (1 atoms): 32 s on 16 vCPUs (AMD EPYC).", "a leg of a r²SCAN trajectory in VASP, 9 runs (201 atoms): 2,996 to 12,601 s each on 32 vCPUs (AMD EPYC, Intel Xeon).", "single points in VASP (r²SCAN, r²SCAN+rVV10, PBEsol, RPBE), 2 runs (200 to 201 atoms): 1,713 to 2,329 s each on 32 vCPUs (AMD EPYC, Intel Xeon).", "single points of a free atom or molecule in VASP, in several spin states (r²SCAN, r²SCAN+rVV10, PBEsol, RPBE) (1 atoms): 54 s on 16 vCPUs (AMD EPYC).", "r²SCAN single point in VASP, with Bader's charges by critic2 (200 atoms): 1,158 s on 32 vCPUs (AMD EPYC)."]}